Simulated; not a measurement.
{"formula": "Fr2KNbTe4", "space_group": "I-42m", "property": "band gap", "method": {"name": "HSE06, without phonons or spin–orbit coupling, but for the values that name the coupling", "program": "dft", "known_error": "In our tests on 150 semiconductors to which it gave 1 to 4 eV, HSE06 missed the measured gap by 0.3 eV on average, and was up to about 1 eV too narrow in ionic ones."}, "notes": ["The change that spin–orbit coupling makes to the gap is from HSE06 made self-consistent with it.", "In our tests on 16 gaps under 4 eV, HSE06 with the coupling was 0.2 eV narrower than measured on average, and it can be 1 eV narrower in an ionic crystal.", "Coordinates of k are in the reciprocal axes of the conventional cell.", "The remaining notes are on the crystal's structure and ground state.", "Nearly all the compounds of Fr from which the hull is built are copies of like elements' compounds, so a missing competing phase is likelier than usual."], "values": {"band_gap_eV": 1.85, "gap_type": "direct", "valence_top_at": "zone-boundary point k = (1, 0, 0)", "conduction_bottom_at": "zone-boundary point k = (1, 0, 0)", "least_direct_gap_eV": 1.85, "band_gap_with_spin_orbit_eV": 1.69, "least_direct_gap_with_spin_orbit_eV": 1.69}, "structure": {"cell": {"a": 9.275, "c": 8.414}, "sites": [["Fr", "4c", 0, 0.5, 0], ["K", "2a", 0, 0, 0], ["Nb", "2b", 0, 0, 0.5], ["Te", "8i", 0.1631, 0.1631, 0.3181]], "relaxed_in": "r²SCAN+rVV10", "starting_structure": "a guess, made by putting other elements into another crystal's structure, with its cell estimated from like compounds, by learned potentials and a fit to DFT's volumes"}, "ground_state": {"method": "r²SCAN+rVV10", "program": "dft", "energy_above_hull_meV_per_atom": 5, "band_gap_eV": 1.41, "band_gap_with_spin_orbit_eV": 1.28, "magnetic_order": "none"}, "run_times": {"this_property": ["HSE06 single point with band energies (8 atoms, 45 k-points, bands at 4 k-points): 27 s on 32 vCPUs (Intel Xeon).", "HSE06 single point (8 atoms, 16 k-points): 10 s on 16 vCPUs (Intel Xeon).", "HSE06+SOC single point (8 atoms, 16 k-points): 4.3 min on 32 vCPUs (Intel Xeon).", "Together these used 2.6 vCPU-hours."]}}